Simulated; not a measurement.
{"capacitor": "A film of wurtzite AlN (0001), 8 cation planes thick, at the polar bulk's lattice, between Hf(0001) electrodes", "model": "It's a periodic stack at 0 K, which starts as one domain with abrupt, coherent interfaces, though the search may move their outermost anions. One slab of the electrode joins the film's top to the next image's bottom, which shorts the capacitor. The cell's area is 8.3 Å², each plane has 1 of the film's cations, and the electrodes are strained onto it. Unless a change is named, the film starts stoichiometric, in whole bilayers. Polarisation is counted from the flat, layered form's, so it points to the metal-polar face.", "method": "Plane-wave PAW DFT in VASP 6.6.1 at 520 eV, with 16 irreducible k-points, Gaussian smearing of 0.15 eV and no spin. For each face the learned potential PET-MAD proposed structures, from a basin-hopping search of the registry and the outermost atoms' places, at one orientation of the electrode. The whole stack's atoms and its third cell vector were then relaxed in r²SCAN+rVV10, with PET-MAD proposing the steps. Every other method is a single point on that structure. A barrier is the distance from the Fermi level to the film's band edge, extrapolated to its outermost cations along the straight line of the electrostatic potential at its middle's atoms, whose slope is the field. In a polar (001) fluorite that line is fitted with a tail from each face, which falls to 31% a plane, so its field is the one that the middle would have without the faces' distortions. r²SCAN+rVV10's edges are those of a crystal that repeats the film's middle, on a Γ-centred mesh and without spin–orbit coupling. Each other method's edges are those, moved by its difference from r²SCAN+rVV10 in the bulk. r²SCAN+rVV10, PBEsol, LDA and RPBE, whose gaps are too small, are each self-consistent in the whole stack, as is TASK, whose gap is wider. The values with HSE06's edges keep r²SCAN+rVV10's potential and Fermi level in the stack. Here HSE06 is also self-consistent in the whole stack, electrode included, on a coarser mesh of 6 irreducible k-points. Its difference from r²SCAN+rVV10 on that mesh is added to r²SCAN+rVV10's values on the usual one. A hybrid isn't reliable in metals, so neither HSE06 value is a reference for the other. As a second code, Quantum ESPRESSO 7.5 repeats PBEsol on the same structure and k-points, with PseudoDojo's norm-conserving pseudopotentials at 84 Ry.", "known_errors": "These ideal interfaces miss our marks against measured ones, which are rough, oxidised and full of defects. Our 52 barriers with HSE06's edges are a mean of 0.6 eV (28%) off, counting three that we couldn't calculate as wholly wrong, and their changes between electrodes 0.47 eV (94%), with 71% of signs right. In GaN the Fermi level always came out too near the valence band, by up to 1.2 eV. In our own tests, HSE06 in the whole stack differed from its edges alone by a mean of 0.15 eV, and by up to 0.7 (25%). An electrode twice as thick moved two stacks' barriers by up to 0.07 eV (3%), and Quantum ESPRESSO matched VASP's PBEsol barriers to a mean of 0.01 eV (under 1%). Faces of nearly the same energy can have very different barriers, and the search can miss a lower one. Between HfO₂, Hf₀.₅Zr₀.₅O₂ and ZrO₂ on one electrode, beyond the usual shift between those films, 30% of the barriers differed by over 0.25 eV (14% of their mean), and the worst by 2.5 eV, which can reverse the change on switching. So such a difference may come from the face that was found, and not from the film or electrode.", "numerical_checks": "The relaxation took 3 DFT points, and left a largest force of 0.024 eV/Å. A single point with spin ended with no moment over 0.05 µB. A finer k-mesh moves PBEsol's barriers by up to 0.025 eV (0.6% of its gap), and the voltage across the film from 0.397 to 0.368 V (by 7%).", "doubts": ["Some of these results are doubtful; see the notes after them."], "the_film's_bulk": {"lattice": "stress-free", "atoms_in_its_cell": 4, "that_cell's_r²SCAN+rVV10_edges_A": [3.101, 3.101, 4.968], "angles_deg": [90.0, 90.0, 120.0], "gaps_eV": {"r²SCAN+rVV10": 4.93, "PBEsol": 4.22, "LDA": 4.32, "RPBE": 4.34, "TASK": 6.01, "HSE06": 5.67}, "the_polar_phase's_r²SCAN+rVV10_polarisation_across_the_film_uC_per_cm2": 135.2, "its_PBEsol_optical_permittivity": 4.7}, "the_electrodes": {"crystal": "hcp Hf", "face": "Hf(0001)", "r²SCAN+rVV10_bulk_a_b_c_A": [3.184, 3.184, 5.018], "principal_strains_to_fit_the_film_percent": [-2.6, -2.6], "atomic_planes": 4, "atoms_in_its_first_plane": {"Hf": 1}}, "outcome_polarised_upwards": "It stays polar, with 101% of the bulk's polarisation across its middle.", "barriers_at_the_bottom_and_top_eV": {"HSE06's edges on r²SCAN+rVV10's line-up": {"for_electrons": [2.48, 2.89], "for_holes": [3.2, 2.79]}, "r²SCAN+rVV10": {"for_electrons": [2.39, 2.8], "for_holes": [2.55, 2.14]}, "PBEsol": {"for_electrons": [1.94, 2.33], "for_holes": [2.3, 1.9]}, "LDA": {"for_electrons": [2.01, 2.4], "for_holes": [2.32, 1.94]}, "RPBE": {"for_electrons": [2.04, 2.43], "for_holes": [2.32, 1.92]}, "TASK": {"for_electrons": [3.13, 3.57], "for_holes": [2.89, 2.45]}, "HSE06 in the whole stack": {"for_electrons": [2.69, 3.04], "for_holes": [3.0, 2.64]}, "PBEsol in Quantum ESPRESSO": {"for_electrons": [1.93, 2.33], "for_holes": [2.29, 1.89]}}, "upward_field_in_the_film_MV_per_cm": {"r²SCAN+rVV10": 2.4, "PBEsol": 2.3, "LDA": 2.2, "RPBE": 2.3, "TASK": 2.5, "HSE06 in the whole stack": 2.0, "PBEsol in Quantum ESPRESSO": 2.3}, "barriers_on_the_coarser_mesh_eV": {"r²SCAN+rVV10": {"for_electrons": [2.43, 2.66], "for_holes": [2.51, 2.28]}, "HSE06": {"for_electrons": [2.73, 2.91], "for_holes": [2.95, 2.78]}}, "notes_on_the_results": {"doubts": ["In this stack, the bottom face reacted in the search and isn't abrupt, as the electrode took 1 of the film's N in each cell, against 1 of its cations in a plane."]}, "run_times": ["search for an interface's structure with the learned potential PET-MAD, 2 runs (12 atoms): 71 to 75 s each on 32 vCPUs (AMD EPYC).", "first relaxation of a capacitor with the learned potential PET-MAD (20 atoms): 15 s on 8 vCPUs (AMD EPYC).", "PBEsol single points of a capacitor, and of a crystal that repeats its film's middle, in Quantum ESPRESSO (20 atoms): 145 s on 32 vCPUs (AMD EPYC)."]}